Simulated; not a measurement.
{"series": "On CuCl(110), one Cu atom takes 2 of a neutral base", "what_changes": "the ligand", "about": "These values are gathered from the members' own records, and the series may have further members that aren't given here. A pair of members is compared in the methods that have both. The methods disagree on it if two put it in opposite orders, each by more than any stated margin, and it's otherwise too close to tell if one is within that margin. Signs are counted likewise. A percentage is null where the mean size is within the margin. Agreement between methods doesn't show that they're right.", "quantities": [{"quantity": "the energy to take up the last ligand, in eV"}, {"quantity": "the energy for the atom to leave with its ligands, in eV"}, {"quantity": "the energy of the whole removal from this site, in eV"}, {"quantity": "the energy of the whole removal from the bulk crystal, in eV", "methods_and_checks": ["A model of a step in thermal atomic layer etching. Materials and reagents are varied systematically, so this pair needn't be a known or workable etch. Each value is the energy of its equation's right side less the left, so a large positive one is a very unfavourable step. What isn't in square brackets is a gas. Each gas is the one written molecule, though some would condense or form dimers, as those of Al and Ga do strongly. Plane-wave PAW DFT, with no zero-point terms. Learned potentials proposed the structures, r²SCAN+rVV10 converged them, and any other method is a single point on those. RPBE has no dispersion term, so can put a state that dispersion binds, as it does a large adsorbed molecule, far too high. This sort of step hasn't been checked against measurements on surfaces. With two or more ligands on the atom, one search alone can miss a far lower form. "], "agreement": {"margin": 0.03, "all methods but RPBE": {"on_each_pair's_order": {"agree": 25, "disagree": 7, "too_close_to_tell": 4}}, "all methods": {"on_each_pair's_order": {"agree": 22, "disagree": 10, "too_close_to_tell": 4}}, "HSE06-D3(BJ) against r²SCAN+rVV10": {"on_each_pair's_order": {"agree": 31, "disagree": 3, "too_close_to_tell": 2}, "mean_difference": 0.367, "mean_absolute_difference_as_percent_of_the_mean_size": 88.2}, "rev-vdW-DF2 against r²SCAN+rVV10": {"on_each_pair's_order": {"agree": 32, "disagree": 0, "too_close_to_tell": 4}, "mean_difference": -0.0656, "mean_absolute_difference_as_percent_of_the_mean_size": 20.1}, "ωB97M-V against r²SCAN+rVV10": {"on_each_pair's_order": {"agree": 27, "disagree": 7, "too_close_to_tell": 2}, "mean_difference": 0.282, "mean_absolute_difference_as_percent_of_the_mean_size": 67.9}, "RPBE against r²SCAN+rVV10": {"on_each_pair's_order": {"agree": 29, "disagree": 3, "too_close_to_tell": 4}, "mean_difference": -0.34, "mean_absolute_difference_as_percent_of_the_mean_size": 81.8}}}]}